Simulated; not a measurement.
{"formula": "Sc3MnIn3Ge2", "space_group": "P-62m", "property": "altermagnetism and spin splitting", "method": {"name": "r²SCAN", "program": "dft", "known_error": "Its classing of a given order agreed with a second analysis for all 137 antiferromagnets in our tests, so it is as sure as the calculated order and structure."}, "notes": ["The remaining notes are on the crystal's structure and ground state.", "r²SCAN can give a metal moments that are too large, or that the real one lacks, and can choose the wrong order."], "structure": {"cell": {"a": 7.198, "c": 4.03}, "sites": [["Sc", "3f", 0.4081, 0, 0], ["Mn", "1a", 0, 0, 0], ["In", "3g", 0.7477, 0, 0.5], ["Ge", "2d", "1/3", "2/3", 0.5]], "relaxed_in": "r²SCAN", "starting_structure": "a guess, made by putting other elements into a known structure and scaling its cell"}, "values": {"is_altermagnet": false, "largest_spin_moment_within_a_sphere_μB": 3.35}, "ground_state": {"method": "r²SCAN", "program": "dft", "energy_above_hull_meV_per_atom": 120, "magnetic_order": "antiferromagnetic"}, "notes_on_the_results": {"notes": ["In the calculated order, spins are opposed in all of the Mn–Mn pairs at 4.03 Å. The real crystal's pattern can be another.", "It isn't an altermagnet, since a translation takes one spin's atoms to the other's, which makes the two spins' bands the same at every k-point. None of the orders that were searched is one."]}}